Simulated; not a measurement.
{"series": "Paramagnetic P on a cation's site, where that cation's formal charge and the defect's charge add to 0, with S = 1/2", "what_changes": "the host or the site, and with them perhaps the atom that holds the spin", "about": "These values are gathered from the members' own records, and the series may have further members that aren't given here. A pair of members is compared in the methods that have both. The methods disagree on it if two put it in opposite orders, each by more than any stated margin, and it's otherwise too close to tell if one is within that margin. Signs are counted likewise. A percentage is null where the mean size is within the margin. Agreement between methods doesn't show that they're right.", "quantities": [{"quantity": "the isotropic hyperfine coupling of ³¹P, in MHz", "methods_and_checks": ["These are calculated by DFT in VASP, in HSE06, a dielectric-dependent PBE0, r²SCAN and PBEsol, all at HSE06's static structure, with no spin–orbit coupling. Even in the hybrids, a small isotropic part can be off by tens of per cent or more for that reason, as each record's tests on radicals show. Each cell has one k-point. For the same spin density a coupling goes as 1/S. Against measured couplings, HSE06's median error in size was 7% for nuclei other than transition-metal guests' own, which passed our check, and 39% for those, which missed it: d³ and d⁵ ions were too small, and the d⁷ and d⁸ ions of Co, Ni and Cu too large."], "members": [{"member": "P_Al(-3) in wurtzite AlN", "note": "never the lowest charge", "HSE06": 396.0, "DD-PBE0": 389.0, "r²SCAN": 472.0, "PBEsol": 419.0}, {"member": "P_Al(-3) in α-Al₂O₃", "note": "never the lowest charge", "HSE06": 57.0, "DD-PBE0": 54.8, "r²SCAN": 153.0}]}, {"quantity": "the net spin in the space that is nearer to the guest than to any other atom, in electrons", "methods_and_checks": ["These are calculated by DFT in VASP, in HSE06, a dielectric-dependent PBE0, r²SCAN and PBEsol, all at HSE06's static structure, with no spin–orbit coupling. Even in the hybrids, a small isotropic part can be off by tens of per cent or more for that reason, as each record's tests on radicals show. Each cell has one k-point. For the same spin density a coupling goes as 1/S. Against measured couplings, HSE06's median error in size was 7% for nuclei other than transition-metal guests' own, which passed our check, and 39% for those, which missed it: d³ and d⁵ ions were too small, and the d⁷ and d⁸ ions of Co, Ni and Cu too large."], "members": [{"member": "P_Al(-3) in wurtzite AlN", "note": "never the lowest charge", "HSE06": 0.519, "DD-PBE0": 0.518, "r²SCAN": 0.503, "PBEsol": 0.469}, {"member": "P_Al(-3) in α-Al₂O₃", "note": "never the lowest charge", "HSE06": 0.577, "DD-PBE0": 0.584, "r²SCAN": 0.571, "PBEsol": 0.539}], "agreement": {"margin": 0.02, "all methods": {"on_each_member's_sign": {"agree": 2, "disagree": 0}, "on_each_pair's_order": {"agree": 1, "disagree": 0}}, "DD-PBE0 against HSE06": {"on_each_member's_sign": {"agree": 2, "disagree": 0}, "on_each_pair's_order": {"agree": 1, "disagree": 0}, "mean_difference": 0.003, "mean_absolute_difference_as_percent_of_the_mean_size": 0.7, "mean_absolute_difference_in_changes_between_members_as_percent_of_their_mean_size": 13.8}, "r²SCAN against HSE06": {"on_each_member's_sign": {"agree": 2, "disagree": 0}, "on_each_pair's_order": {"agree": 1, "disagree": 0}, "mean_difference": -0.011, "mean_absolute_difference_as_percent_of_the_mean_size": 2.0, "mean_absolute_difference_in_changes_between_members_as_percent_of_their_mean_size": 17.2}, "PBEsol against HSE06": {"on_each_member's_sign": {"agree": 2, "disagree": 0}, "on_each_pair's_order": {"agree": 1, "disagree": 0}, "mean_difference": -0.044, "mean_absolute_difference_as_percent_of_the_mean_size": 8.0, "mean_absolute_difference_in_changes_between_members_as_percent_of_their_mean_size": 20.7}}}]}